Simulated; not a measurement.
{"series": "The ideal strength of B2 RuSi in shear on (1 1 0) along [0 0 1], by pressure", "what_changes": "the hydrostatic pressure", "about": "These values are gathered from the members' own records, and the series may have further members that aren't given here. A pair of members is compared in the methods that have both. The methods disagree on it if two put it in opposite orders, each by more than any stated margin, and it's otherwise too close to tell if one is within that margin. Signs are counted likewise. A percentage is null where the mean size is within the margin. Agreement between methods doesn't show that they're right.", "quantities": [{"quantity": "the peak stress, in GPa", "methods_and_checks": [{"for": ["-2 GPa", "4 GPa", "8 GPa"], "about": "The ideal strength is the first peak of the true stress against the engineering strain, along a path that keeps the cell's periodicity and the symmetry that the load leaves. It is an upper bound for a crystal with no defects, and real ones usually fail far below it. Each functional followed its own path in VASP 6.6.1 (a patched build). Values of this sort haven't been checked against measurements."}, {"for": ["0 GPa"], "about": "The ideal strength is the first peak of the true stress against the engineering strain, along a path that keeps the cell's periodicity and the symmetry that the load leaves. It is an upper bound for a crystal with no defects, and real ones usually fail far below it. Each functional followed its own path in VASP 6.6.1 (a patched build). On the cases calculated so far, the main method missed its check against published measurements, most of them taken from abstracts or at second hand: a crystal's lowest limit in shear differed from the stress at an indenter's first pop-in by 38% (1.9 GPa) at the median of 22 crystals, and was the higher in 12, and the order was right in 83% of the pairs whose measurements differ by over 30%."}], "members": [{"member": "-2 GPa", "note": "In r²SCAN the path becomes unstable at about 11.5% strain and 10.2 GPa, which is 63% of its highest stress, by a soft phonon at q = (0.5, 0.5, 0). Beyond that the crystal would leave this path. It may fail there, or turn into a less symmetric form that carries more, which wasn't followed.", "r2SCAN": 16.3, "PBEsol": 16.5, "RPBE": 13.7}, {"member": "0 GPa", "note": "In r²SCAN the path becomes unstable at about 11.8% strain and 10.9 GPa, which is 64% of its highest stress, by a soft phonon at q = (0.5, 0.5, 0). Beyond that the crystal would leave this path. It may fail there, or turn into a less symmetric form that carries more, which wasn't followed.", "r2SCAN": 17.1, "PBEsol": 17.2, "RPBE": 14.4}, {"member": "4 GPa", "note": "In r²SCAN the path becomes unstable at about 12.3% strain and 12.3 GPa, which is 66% of its highest stress, by a soft phonon at q = (0.5, 0.5, 0). Beyond that the crystal would leave this path. It may fail there, or turn into a less symmetric form that carries more, which wasn't followed.", "r2SCAN": 18.6, "PBEsol": 18.6, "RPBE": 15.9}, {"member": "8 GPa", "note": "In r²SCAN the path becomes unstable at about 12.8% strain and 13.7 GPa, which is 68% of its highest stress, by a soft phonon at q = (0.5, 0.5, 0). Beyond that the crystal would leave this path. It may fail there, or turn into a less symmetric form that carries more, which wasn't followed.", "r2SCAN": 20.1, "PBEsol": 20.0, "RPBE": 17.3}], "agreement": {"margin": 0.2, "all methods": {"on_each_member's_sign": {"agree": 4, "disagree": 0}, "on_each_pair's_order": {"agree": 6, "disagree": 0}}, "PBEsol against r2SCAN": {"on_each_member's_sign": {"agree": 4, "disagree": 0}, "on_each_pair's_order": {"agree": 6, "disagree": 0}, "mean_difference": 0.05, "mean_absolute_difference_as_percent_of_the_mean_size": 0.6, "mean_absolute_difference_in_changes_between_members_as_percent_of_their_mean_size": 7.8}, "RPBE against r2SCAN": {"on_each_member's_sign": {"agree": 4, "disagree": 0}, "on_each_pair's_order": {"agree": 6, "disagree": 0}, "mean_difference": -2.7, "mean_absolute_difference_as_percent_of_the_mean_size": 15.0, "mean_absolute_difference_in_changes_between_members_as_percent_of_their_mean_size": 4.7}}}, {"quantity": "the strain at the peak, in per cent", "methods_and_checks": [{"for": ["-2 GPa", "4 GPa", "8 GPa"], "about": "The ideal strength is the first peak of the true stress against the engineering strain, along a path that keeps the cell's periodicity and the symmetry that the load leaves. It is an upper bound for a crystal with no defects, and real ones usually fail far below it. Each functional followed its own path in VASP 6.6.1 (a patched build). Values of this sort haven't been checked against measurements."}, {"for": ["0 GPa"], "about": "The ideal strength is the first peak of the true stress against the engineering strain, along a path that keeps the cell's periodicity and the symmetry that the load leaves. It is an upper bound for a crystal with no defects, and real ones usually fail far below it. Each functional followed its own path in VASP 6.6.1 (a patched build). On the cases calculated so far, the main method missed its check against published measurements, most of them taken from abstracts or at second hand: a crystal's lowest limit in shear differed from the stress at an indenter's first pop-in by 38% (1.9 GPa) at the median of 22 crystals, and was the higher in 12, and the order was right in 83% of the pairs whose measurements differ by over 30%."}], "members": [{"member": "-2 GPa", "note": "In r²SCAN the path becomes unstable at about 11.5% strain and 10.2 GPa, which is 63% of its highest stress, by a soft phonon at q = (0.5, 0.5, 0). Beyond that the crystal would leave this path. It may fail there, or turn into a less symmetric form that carries more, which wasn't followed.", "r2SCAN": 28.0, "PBEsol": 28.0, "RPBE": 28.0}, {"member": "0 GPa", "note": "In r²SCAN the path becomes unstable at about 11.8% strain and 10.9 GPa, which is 64% of its highest stress, by a soft phonon at q = (0.5, 0.5, 0). Beyond that the crystal would leave this path. It may fail there, or turn into a less symmetric form that carries more, which wasn't followed.", "r2SCAN": 28.0, "PBEsol": 28.0, "RPBE": 28.0}, {"member": "4 GPa", "note": "In r²SCAN the path becomes unstable at about 12.3% strain and 12.3 GPa, which is 66% of its highest stress, by a soft phonon at q = (0.5, 0.5, 0). Beyond that the crystal would leave this path. It may fail there, or turn into a less symmetric form that carries more, which wasn't followed.", "r2SCAN": 28.0, "PBEsol": 28.0, "RPBE": 31.5}, {"member": "8 GPa", "note": "In r²SCAN the path becomes unstable at about 12.8% strain and 13.7 GPa, which is 68% of its highest stress, by a soft phonon at q = (0.5, 0.5, 0). Beyond that the crystal would leave this path. It may fail there, or turn into a less symmetric form that carries more, which wasn't followed.", "r2SCAN": 28.0, "PBEsol": 28.0, "RPBE": 31.5}], "agreement": {"margin": 2.0, "all methods": {"on_each_member's_sign": {"agree": 4, "disagree": 0}, "on_each_pair's_order": {"agree": 0, "disagree": 0, "too_close_to_tell": 6}}, "PBEsol against r2SCAN": {"on_each_member's_sign": {"agree": 4, "disagree": 0}, "on_each_pair's_order": {"agree": 0, "disagree": 0, "too_close_to_tell": 6}, "mean_difference": 0.0, "mean_absolute_difference_as_percent_of_the_mean_size": 0.0, "mean_absolute_difference_in_changes_between_members_as_percent_of_their_mean_size": null}, "RPBE against r2SCAN": {"on_each_member's_sign": {"agree": 4, "disagree": 0}, "on_each_pair's_order": {"agree": 0, "disagree": 0, "too_close_to_tell": 6}, "mean_difference": 1.75, "mean_absolute_difference_as_percent_of_the_mean_size": 6.2, "mean_absolute_difference_in_changes_between_members_as_percent_of_their_mean_size": null}}}]}